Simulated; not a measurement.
{"material": "Pm-3m PrHg(110) on Fd-3m Ag₂MoO₄(110)", "family": "metals on semiconductors and insulators", "design": {"substrate": "Ag2MoO4", "film": "PrHg", "fit": 1}, "method": "One abrupt interface between two stoichiometric slabs in vacuum, at 0 K, with the film strained to the substrate. Indices are on the axes of each space group's standard setting. Each crystal was relaxed beforehand in r²SCAN+rVV10 in VASP. The learned potential PET-MAD ranked its faces and endings, and with D3 chose the arrangement, and but for magnetic metals and some other magnets set the film's thinning and inner displacements and each slab's far face, which DFT holds as they are. r²SCAN+rVV10 in our DFT code (PAW, 480 eV, dipole correction) relaxed up to 6 Å on each side of the interface, and the same atoms of each slab alone, for up to three pairs of endings. The values are those of the pair with the highest work of separation less the cost of its two cuts, which is the potential's less what the bare slabs gain in DFT. Band edges are those of the unstrained bulk crystals in HSE06, plus any spin–orbit shift from r²SCAN in VASP, lined up by the atoms' potentials in each slab's middle, and followed to the interface along any field there.", "check_against_measurements": {"summary": "The barriers were compared with published measurements on 249 pairs, whatever face was measured and with a pair's two barriers related by its measured gap, and were 0.45 eV off for electrons and 0.53 for holes (root mean square), with the largest misses on wide gaps. Their differences between two substrates under one metal beat predicting none, though for electrons only narrowly without the gaps of over 5 eV, but those between two metals on one substrate didn't: they were 0.44 eV off against 0.38, though 70% of those measured at 0.2 eV or more had the right sign. The works were compared with those of 62 pairs, mostly from liquid drops on ceramics or glass and then raised by 28% (the median by which the solid metals' calculated surface energies exceed their liquids' measured surface tensions), and were 0.76 J/m² too high on average, most of all on nitrides, SiC and diamond, and their differences were worse than predicting none (1.04 against 0.54 J/m²). The dipole is unchecked. Where two metals' barriers were calculated to differ by 0.65 eV or more, the measured difference was typically a third of that, so a ranking of metals is the calculation's, and may not hold in real contacts. The 25 electron barriers that were calculated at 0.6 eV or less, with 1.5 eV or more for holes, were 0.5 eV too low on average. About a fifth of the library was added after this comparison: most of its magnets, ordered alloys and semimetals, every crystal of over 24 atoms, and those with Pr, Nd or a noble gas. Eleven electron barriers with those metals, seven of them Cr's, were then 0.77 eV off, or 0.43 without Cr on BN, which was 2.2 eV too low. Three more were stopped unfinished.", "properties": {"electron barrier": {"bar": "missed, with an error in a change of substrate of 0.63 eV, against a bar of 0.40 and 1.31 for predicting no change", "least_change_taken_as_resolved": "0.65 eV"}, "hole barrier": {"bar": "missed, with an error in a change of substrate of 0.80 eV, against a bar of 0.40 and 1.71 for predicting no change", "least_change_taken_as_resolved": "0.8 eV"}}, "failed": {"a barrier's change between two metals on one substrate": "an error of 0.44 eV, against a bar of 0.40 and 0.38 for predicting no change", "work of separation": "an error in a change of 1.04 J/m², against a bar of 0.45 and 0.54 for predicting no change"}}, "known_limit": "Against measurements of liquid metals on crystals with a gap, this method's works of separation did worse than predicting no change. They are those of ideal, clean faces, and can be many times the measured ones, above all on diamond, SiC and nitrides. Our DFT code often warns that a k-mesh, which is shifted off Γ, lacks the crystal's symmetry. For 107 bulk crystals with that warning, the HSE06 gaps were within 0.1 eV of VASP's. Its effect on the slabs is untested.", "warnings": ["The 4f electrons of Pr are held in the core, as for a trivalent atom, by pslibrary's PAW files with an added f projector that was set by agreement with VASP.", "Nothing tests how far the two crystals would react in time, or whether this interface could be grown. Other faces, endings or oxygen contents can give very different values."], "caution": "Some of these results are doubtful; see the notes after them.", "substrate": {"formula": "Ag2MoO4", "space_group": "Fd-3m", "lattice_lengths_A": [9.24, 9.24, 9.24], "face": "(110)", "cells_in_the_ending": 1, "outer_planes_before_relaxing": "AgO₂, Ag₂Mo₂O₄ at 1.6 Å (the cut goes through a plane of Ag₂O₄, and leaves it partly filled, with AgO₂)", "on_the_relaxed_bare_face": "each element's outermost atom lies at a depth of 0.0 Å for O, 0.3 Å for Ag and 1.2 Å for Mo", "hse06_gap_eV": 3.5, "r2scan_rvv10_gap_without_spin_orbit_coupling_eV": 2.34, "spin_orbit_coupling_included": true, "bare_ionisation_energy_eV": 6.98, "bare_electron_affinity_eV": 3.49}, "film": {"formula": "PrHg", "space_group": "Pm-3m", "lattice_lengths_A": [3.825, 3.825, 3.825], "face": "(110)", "cells_in_the_ending": 1, "outer_planes_before_relaxing": "PrHg, PrHg at 2.7 Å", "on_the_relaxed_bare_face": "each element's outermost atom lies at a depth of 0.0 Å for Pr and 0.2 Å for Hg", "note": "The lattice lengths are the unstrained crystal's, and the bare levels the strained film's.", "bare_work_function_eV": 3.34}, "fit": "3 cells of PrHg(110) on 1 of Ag₂MoO₄(110), with [1-11] along [1-10], in 60.4 Å² and 114 atoms; the film is strained by −1.4% and −1.4% in the plane and +1.7% along its normal", "values": {"electron_barrier_eV": 1.1, "hole_barrier_eV": 2.39, "work_of_separation_J_per_m2": 2.54, "shortest_distance_across_A": 2.34, "interface_dipole_eV": -1.25}, "standard_errors": {}, "definitions": {"electron_barrier_eV": "The substrate's conduction edge less the Fermi level.", "hole_barrier_eV": "The Fermi level less the substrate's valence edge.", "work_of_separation_J_per_m2": "The energy to part the interface into two relaxed slabs, with the film still strained.", "shortest_distance_across_A": "The shortest distance between an atom of the substrate and one of the film.", "interface_dipole_eV": "How far joining raises the film's levels against the substrate's, from where a common vacuum level puts them."}, "search": ["the learned potential PET-MAD, with D3's dispersion, relaxed 32 placings, and has a work of separation of 2.59 J/m² for this one", "Ag₂MoO₄ ends, before relaxing and in one cell of its face, in AgO₂, Ag₂Mo₂O₄ at 1.6 Å (the cut goes through a plane of Ag₂O₄, and leaves it partly filled, with AgO₂)", "PrHg ends, before relaxing and in one cell of its face, in PrHg, PrHg at 2.7 Å", "the potential has no spin, and was given La in place of Pr"], "other_endings": [], "bonding": "shortest distance across 2.34 Å (Pr–O, the film's atom first); contacts within 1.17 times their covalent radii and 0.7 Å of both atoms' shortest: Pr–O 11.6 per nm² at 2.34–2.68 Å, Hg–Ag 3.3 per nm² at 2.73–2.76 Å", "structure": {"cell_A": [[6.534, 0.0, 0.0], [0.0, 9.24, 0.0], [0.0, 0.0, 46.08]], "symbols": "Ag O O Ag Ag Mo Mo O O O O O O Ag Ag O O Ag Ag Mo Mo O O O O O O Ag Ag O O Ag Ag Mo Mo O O O O O O Ag Ag O O Ag Ag Mo Mo O O O O O O Ag Ag O O Ag Ag Mo Mo O O O O O O Ag Ag O O Ag Ag Mo Mo O O O O O O Ag Pr Hg Pr Hg Pr Hg Pr Hg Pr Hg Pr Hg Pr Hg Pr Hg Pr Hg Pr Hg Pr Hg Pr Hg Pr Hg Pr Hg Pr Hg", "substrate_atoms": 84, "positions_from_the_learned_potential_A": [[0.5, 8.7, 6.88], [3.54, 0.6, 6.55], [6.44, 1.49, 6.58], [4.96, 5.6, 8.07], [1.75, 5.44, 7.99], [3.47, 8.62, 7.73], [6.42, 2.38, 8.09], [1.39, 3.34, 8.22], [2.17, 7.41, 7.26], [5.0, 3.45, 8.12], [5.07, 7.75, 7.77], [6.35, 1.23, 9.47], [3.14, 0.18, 9.27], [3.24, 3.16, 9.68], [0.04, 8.08, 9.74], [0.1, 5.69, 9.9], [3.3, 6.02, 9.87], [1.7, 1.15, 11.16], [4.73, 1.18, 11.23], [0.03, 4.61, 11.31], [3.27, 6.99, 11.33], [4.72, 8.01, 11.38], [5.08, 3.62, 11.23], [1.79, 7.99, 11.37], [1.45, 3.54, 11.31], [3.27, 5.9, 12.75], [0.0, 5.65, 12.75], [0.0, 8.08, 12.92], [3.27, 3.46, 12.92], [3.27, 1.03, 13.1], [0.0, 1.28, 13.1], [4.9, 5.77, 14.56], [1.63, 5.77, 14.56], [3.27, 0.0, 14.56], [0.0, 2.31, 14.56], [1.45, 3.34, 14.56], [1.81, 8.21, 14.56], [5.08, 3.34, 14.56], [4.72, 8.21, 14.56], [0.0, 1.28, 16.01], [3.27, 1.03, 16.01], [3.27, 3.46, 16.19], [0.0, 8.08, 16.19], [0.0, 5.65, 16.37], [3.27, 5.9, 16.37], [1.63, 1.16, 17.83], [4.9, 1.16, 17.83], [0.0, 4.62, 17.83], [3.27, 6.93, 17.83], [4.72, 7.96, 17.83], [5.08, 3.59, 17.83], [1.81, 7.96, 17.83], [1.45, 3.59, 17.83], [3.27, 5.9, 19.28], [0.0, 5.65, 19.28], [0.0, 8.08, 19.46], [3.27, 3.46, 19.46], [3.27, 1.03, 19.64], [0.0, 1.28, 19.64], [4.97, 5.7, 21.09], [1.4, 5.65, 21.02], [3.25, 9.2, 21.06], [0.03, 2.26, 21.13], [1.55, 3.18, 21.23], [1.8, 8.2, 21.03], [5.18, 3.39, 21.16], [4.66, 8.08, 21.05], [6.44, 1.18, 22.53], [3.3, 0.9, 22.55], [3.28, 3.07, 23.0], [6.34, 7.89, 22.48], [0.79, 4.91, 23.68], [3.09, 5.69, 22.59], [0.84, 9.2, 25.73], [5.22, 1.07, 24.39], [6.18, 4.72, 24.97], [2.83, 6.63, 24.06], [4.3, 7.61, 24.31], [4.57, 4.31, 24.45], [1.49, 7.75, 23.9], [0.38, 3.64, 26.31], [2.77, 6.13, 25.89], [6.19, 6.23, 26.0], [3.13, 1.49, 25.96], [3.73, 8.37, 39.53], [0.47, 8.37, 39.21], [5.9, 6.83, 36.47], [4.82, 0.68, 36.82], [3.72, 8.37, 33.74], [0.45, 8.37, 33.74], [5.89, 6.92, 30.88], [4.93, 0.8, 30.67], [4.5, 7.75, 26.68], [0.73, 8.45, 28.45], [5.91, 2.21, 39.53], [2.64, 2.21, 39.21], [1.55, 0.67, 36.47], [0.47, 3.76, 36.82], [5.9, 2.21, 33.74], [2.63, 2.21, 33.74], [1.7, 0.61, 31.07], [0.3, 3.69, 30.63], [5.93, 2.06, 27.68], [2.73, 2.23, 28.55], [1.55, 5.29, 39.53], [4.82, 5.29, 39.21], [3.72, 3.75, 36.47], [2.65, 6.84, 36.82], [1.54, 5.29, 33.74], [4.81, 5.29, 33.74], [3.55, 3.79, 31.13], [2.67, 6.84, 30.48], [1.44, 5.36, 27.67], [4.67, 5.05, 28.6]], "relaxed_positions_A": [[0.5, 8.7, 6.88], [3.54, 0.6, 6.55], [6.44, 1.49, 6.58], [4.96, 5.6, 8.07], [1.75, 5.44, 7.99], [3.47, 8.62, 7.73], [6.42, 2.38, 8.09], [1.39, 3.34, 8.22], [2.17, 7.41, 7.26], [5.0, 3.45, 8.12], [5.07, 7.75, 7.77], [6.35, 1.23, 9.47], [3.14, 0.18, 9.27], [3.24, 3.16, 9.68], [0.04, 8.08, 9.74], [0.1, 5.69, 9.9], [3.3, 6.02, 9.87], [1.7, 1.15, 11.16], [4.73, 1.18, 11.23], [0.03, 4.61, 11.31], [3.27, 6.99, 11.33], [4.72, 8.01, 11.38], [5.08, 3.62, 11.23], [1.79, 7.99, 11.37], [1.45, 3.54, 11.31], [3.27, 5.9, 12.75], [0.0, 5.65, 12.75], [0.0, 8.08, 12.92], [3.27, 3.46, 12.92], [3.27, 1.03, 13.1], [0.0, 1.28, 13.1], [4.9, 5.77, 14.56], [1.63, 5.77, 14.56], [3.27, 0.0, 14.56], [0.0, 2.31, 14.56], [1.45, 3.34, 14.56], [1.81, 8.21, 14.56], [5.08, 3.34, 14.56], [4.72, 8.21, 14.56], [0.0, 1.28, 16.01], [3.27, 1.03, 16.01], [3.27, 3.46, 16.19], [0.0, 8.08, 16.19], [0.0, 5.65, 16.37], [3.27, 5.9, 16.37], [1.63, 1.16, 17.83], [4.9, 1.16, 17.83], [0.0, 4.62, 17.83], [3.27, 6.93, 17.83], [4.72, 7.96, 17.83], [5.08, 3.59, 17.83], [1.81, 7.96, 17.83], [1.45, 3.59, 17.83], [3.27, 5.9, 19.28], [0.0, 5.65, 19.28], [0.0, 8.08, 19.46], [3.27, 3.46, 19.46], [3.27, 1.03, 19.64], [0.0, 1.28, 19.64], [5.01, 5.78, 21.07], [1.44, 5.71, 21.07], [3.21, 9.21, 21.07], [-0.0, 2.32, 21.09], [1.5, 3.27, 21.15], [1.79, 8.17, 20.98], [5.13, 3.42, 21.06], [4.68, 8.17, 21.12], [6.4, 1.3, 22.53], [3.13, 0.95, 22.52], [3.28, 3.1, 23.01], [6.29, 8.03, 22.63], [1.08, 4.96, 23.73], [3.24, 5.62, 22.52], [1.01, 9.08, 25.79], [5.43, 0.99, 24.54], [6.34, 4.74, 24.93], [2.82, 6.5, 24.01], [4.29, 7.52, 24.22], [4.8, 4.26, 24.28], [1.56, 7.71, 23.83], [0.44, 3.62, 26.25], [2.79, 6.05, 25.85], [6.2, 6.23, 25.94], [3.15, 1.56, 25.77], [3.74, 8.35, 39.33], [0.47, 8.35, 39.0], [5.91, 6.8, 36.27], [4.83, 0.66, 36.62], [3.72, 8.35, 33.54], [0.46, 8.35, 33.54], [5.63, 6.93, 30.7], [5.05, 0.81, 30.53], [4.48, 7.76, 26.56], [0.67, 8.35, 28.43], [5.92, 2.19, 39.33], [2.65, 2.19, 39.0], [1.55, 0.64, 36.27], [0.48, 3.73, 36.62], [5.9, 2.19, 33.54], [2.64, 2.19, 33.54], [1.8, 0.55, 30.92], [0.38, 3.71, 30.61], [6.03, 1.99, 27.65], [2.77, 2.18, 28.4], [1.56, 5.27, 39.33], [4.83, 5.27, 39.0], [3.73, 3.72, 36.27], [2.65, 6.81, 36.62], [1.55, 5.27, 33.54], [4.81, 5.27, 33.54], [3.65, 3.71, 30.92], [2.41, 6.68, 30.56], [1.51, 5.34, 27.68], [4.7, 4.99, 28.4]], "largest_force_eV_per_A": 0.065}, "notes_on_the_results": {"warnings": ["Ag₂MoO₄'s bare levels, and so the dipole, are those of its partly filled plane, and may be far from a real surface's. So may the line-up, where the crystals hardly bond.", "The joined cell has rearranged, moving an atom of O in Ag₂MoO₄ by 2.2 Å and an atom of Pr in PrHg by 1.8 Å, and another search could end elsewhere.", "The crystals have begun to react or mix, and the values include that. These atoms have lost at least half of their shortest bonds to their own crystal, and are bonded to the other: 2 Ag of Ag₂MoO₄ (from O to Hg) and 1 Pr of PrHg (from Hg to O).", "Alone, the slab of Ag₂MoO₄ has rearranged, moving an atom of O by 1.3 Å. Its bare levels are that slab's, and the work is measured against it.", "In the joined cell, through much of the slab of PrHg, some distances between neighbours have changed by about 0.3 Å beyond any strain, so it may no longer have the structure that is named."]}, "run_times": ["structure search with the learned potential PET-MAD and D3 (114 atoms): 408 s on 16 vCPUs (AMD EPYC).", "r²SCAN+rVV10 potentials and edges of a bulk crystal in our DFT code (14 atoms): 8 s on 16 vCPUs (Intel Xeon).", "HSE06 band edges of a bulk crystal in our DFT code (14 atoms): 13 s on 16 vCPUs (AMD EPYC).", "r²SCAN+rVV10 relaxation of a slab in our DFT code, 3 runs (30 to 114 atoms): 44 to 1,830 s each on 16 vCPUs (AMD EPYC, Intel Xeon).", "r²SCAN+rVV10 single point of a slab in our DFT code, 3 runs (30 to 114 atoms): 105 to 968 s each on 16 vCPUs (AMD EPYC, Intel Xeon)."]}